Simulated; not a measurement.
{"material": "One layer of HfS₂ on one polar layer of CuInP₂Se₆, in both of its polarities", "series": ["One layer of a semiconductor on one of CuInP₂Se₆: the semiconductor, and with it the polar layer's strain changes", "One layer of HfS₂ on one polar layer: the polar layer, and with it that layer's strain changes"], "method": "Plane-wave PAW DFT in VASP, with static nuclei and a dipole correction, for a free-standing stack. It's relaxed in r²SCAN+rVV10 at 600 eV and 6×6 k-points, and again in each of rev-vdW-DF2 and optB86b-vdW, on that method's own lattice. The cell has √3×√3 of the semiconductor, on its own lattice, over 1×1 of the polar layer, which is strained to fit it. Their lattices are 30° apart. HSE06-D3(BJ) gives single points on the r²SCAN+rVV10 structures, at 450 eV and 3×3 k-points. Levels are generalised Kohn–Sham ones, on the mesh and the lines of symmetry, or for HSE06 on its mesh and at the main method's edges and valleys. Spin–orbit coupling is left out unless it's named, and starts with spin were tried in r²SCAN+rVV10. Each layer's type of structure is assumed, and it may never have been made in that form. In each polarity, every registry in which the layers share a threefold axis was roughly relaxed in rev-vdW-DF2, with the semiconductor as it is and turned by 60°, and all methods take the lowest. No lower symmetry was tried. Where the gap is small in rev-vdW-DF2, rev-vdW-DF2 with spin–orbit coupling and optB86b-vdW, the levels, the step and any moved electrons are from a single point with a smearing of 0.01 eV, in place of 0.05. The FFT grids are set by hand, so that compared runs share them, and VASP warns wherever one is under its accurate size.", "definitions": "The binding energy is against the layers alone on the same lattice, per area of one interface, and a spacing is between the facing planes of atoms. The potential's step is the electrostatic potential in the vacuum above less that below, and so is positive where the dipole points up. An electron's vacuum level is that much higher below than above. The polarisation is the dipole per area, which is ε₀ times the step. The moved electrons are those that cross the middle of a gap as the layers are put together. A layer's edge is its highest filled or lowest empty state that lies mostly on its atoms, and is null if under 70% of that state does, if it may be a nearly free state, if the filled and empty bands cross, or if none was among the calculated bands.", "known_errors": ["These junctions weren't checked against measurements. The polar layer's strain moves its band edges, and a real junction would have a moiré in its place.", "These methods' gaps, HSE06's included, are usually under a free layer's quasiparticle gap, so they can close the gap, and move charge across it, where a real junction wouldn't."], "doubts": ["HSE06-D3(BJ)'s energy between the polarities is probably too large. In the first four junctions with Cu it was about twice r²SCAN+rVV10's, and nearly all from D3's pairwise term.", "Some of these results are doubtful; see the notes after them."], "layers_from_the_bottom": [{"layer": "CuInP₂Se₆", "structure": "of CuInP₂S₆'s type", "r²SCAN+rVV10": {"own_lattice_constant_A": 6.416, "strain_percent": -2.08, "size_of_its_own_step_V": 0.374}}, {"layer": "HfS₂", "structure": "octahedral (T)", "r²SCAN+rVV10": {"own_lattice_constant_A": 3.627, "strain_percent": 0.0, "size_of_its_own_step_V": 0.0}}], "polarities": {"its dipole towards the semiconductor, which lies on its side with the Cu": {"binding_energy_meV_per_A2": {"r²SCAN+rVV10": 17.82}, "spacing_A": {"r²SCAN+rVV10": 3.17, "rev-vdW-DF2": 3.09, "optB86b-vdW": 3.08}, "potential's_step_V": {"r²SCAN+rVV10": 0.272, "rev-vdW-DF2": 0.171, "optB86b-vdW": 0.159, "HSE06-D3(BJ)": 0.311}, "electrons_moved_up_to_the_semiconductor_1e12_per_cm2": {"r²SCAN+rVV10": [3.19]}, "gap_eV": {"r²SCAN+rVV10": 0.426, "HSE06": 0.989}, "valence_and_conduction_edges_against_the_vacuum_above_eV": {"r²SCAN+rVV10": [-5.544, -5.118], "HSE06": [-5.924, -4.935]}, "their_places_in_the_common_cell's_folded_zone": {"r²SCAN+rVV10": ["Γ, with 100% and 0% on the layers from the bottom", "M, with 1% and 99% on the layers from the bottom"], "rev-vdW-DF2 with spin–orbit coupling": ["Γ, with 100% and 0% on the layers from the bottom", "M, with 2% and 98% on the layers from the bottom"], "HSE06": ["Γ, with 100% and 0% on the layers from the bottom", "M, with 1% and 99% on the layers from the bottom"]}, "alignment": {"r²SCAN+rVV10": "staggered, with the valence edge on the polar layer and the conduction edge on the semiconductor", "rev-vdW-DF2": "broken, or nearly so, with the valence edge on the polar layer and the conduction edge on the semiconductor", "rev-vdW-DF2 with spin–orbit coupling": "broken, or nearly so, with the valence edge on the polar layer and the conduction edge on the semiconductor", "optB86b-vdW": "broken, or nearly so, with the valence edge on the polar layer and the conduction edge on the semiconductor", "HSE06": "staggered, with the valence edge on the polar layer and the conduction edge on the semiconductor"}, "semiconductor's_valence_and_conduction_edges_over_the_polar_layer's_eV": {"r²SCAN+rVV10": [-1.195, -1.122], "rev-vdW-DF2": [-1.057, -0.875], "rev-vdW-DF2 with spin–orbit coupling": [-1.051, -0.891], "optB86b-vdW": [-1.083, -0.911], "HSE06": [-1.107, -1.178]}, "semiconductor's_edges_against_the_vacuum_below_the_polar_layer_eV": {"r²SCAN+rVV10": [-7.011, -5.39], "rev-vdW-DF2": [-6.706, -5.516], "rev-vdW-DF2 with spin–orbit coupling": [-6.628, -5.515], "optB86b-vdW": [-6.656, -5.467], "HSE06": [-7.342, -5.246]}}, "its dipole away from the semiconductor, which lies on its side without the Cu": {"binding_energy_meV_per_A2": {"r²SCAN+rVV10": 17.09}, "spacing_A": {"r²SCAN+rVV10": 3.17, "rev-vdW-DF2": 3.07, "optB86b-vdW": 3.08}, "potential's_step_V": {"r²SCAN+rVV10": -0.438, "rev-vdW-DF2": -0.434, "optB86b-vdW": -0.422, "HSE06-D3(BJ)": -0.4}, "electrons_moved_up_to_the_semiconductor_1e12_per_cm2": {"r²SCAN+rVV10": [2.21]}, "gap_eV": {"r²SCAN+rVV10": 0.735, "HSE06": 1.308}, "valence_and_conduction_edges_against_the_vacuum_above_eV": {"r²SCAN+rVV10": [-5.859, -5.124], "HSE06": [-6.25, -4.942]}, "their_places_in_the_common_cell's_folded_zone": {"r²SCAN+rVV10": ["Γ, with 100% and 0% on the layers from the bottom", "M, with 2% and 98% on the layers from the bottom"], "rev-vdW-DF2 with spin–orbit coupling": ["Γ, with 100% and 0% on the layers from the bottom", "M, with 3% and 97% on the layers from the bottom"], "HSE06": ["Γ, with 100% and 0% on the layers from the bottom", "M, with 1% and 99% on the layers from the bottom"]}, "alignment": {"r²SCAN+rVV10": "staggered, with the valence edge on the polar layer and the conduction edge on the semiconductor", "rev-vdW-DF2": "staggered, with the valence edge on the polar layer and the conduction edge on the semiconductor", "rev-vdW-DF2 with spin–orbit coupling": "staggered, with the valence edge on the polar layer and the conduction edge on the semiconductor", "optB86b-vdW": "staggered, with the valence edge on the polar layer and the conduction edge on the semiconductor", "HSE06": "staggered, with the valence edge on the polar layer and the conduction edge on the semiconductor"}, "semiconductor's_valence_and_conduction_edges_over_the_polar_layer's_eV": {"r²SCAN+rVV10": [-0.881, -0.787], "rev-vdW-DF2": [-0.792, -0.603], "rev-vdW-DF2 with spin–orbit coupling": [-0.787, -0.609], "optB86b-vdW": [-0.839, -0.653], "HSE06": [-0.783, -0.841]}, "semiconductor's_edges_against_the_vacuum_below_the_polar_layer_eV": {"r²SCAN+rVV10": [-6.302, -4.686], "rev-vdW-DF2": [-6.107, -4.924], "rev-vdW-DF2 with spin–orbit coupling": [-6.032, -4.927], "optB86b-vdW": [-6.079, -4.898], "HSE06": [-6.634, -4.543]}}}, "changes_as_the_dipole_turns_towards_the_semiconductor": {"energy_meV_per_A2": {"r²SCAN+rVV10": -0.73, "rev-vdW-DF2": -0.41, "optB86b-vdW": -0.43, "HSE06-D3(BJ)": -2.17}, "methods_agree_on_the_lower_polarity": "yes", "potential's_step_V": {"r²SCAN+rVV10": 0.71, "rev-vdW-DF2": 0.605, "optB86b-vdW": 0.58, "HSE06-D3(BJ)": 0.711}, "mean_electrostatic_potential_at_the_semiconductor's_atoms_over_the_polar_layer's_V": {"r²SCAN+rVV10": 0.335, "rev-vdW-DF2": 0.275, "rev-vdW-DF2 with spin–orbit coupling": 0.272, "optB86b-vdW": 0.262, "HSE06": 0.335}, "semiconductor's_valence_edge_over_the_polar_layer's_eV": {"r²SCAN+rVV10": -0.315, "rev-vdW-DF2": -0.265, "rev-vdW-DF2 with spin–orbit coupling": -0.263, "optB86b-vdW": -0.244, "HSE06": -0.325, "methods_agree_on_the_sign": "yes"}, "semiconductor's_conduction_edge_over_the_polar_layer's_eV": {"r²SCAN+rVV10": -0.335, "rev-vdW-DF2": -0.272, "rev-vdW-DF2 with spin–orbit coupling": -0.282, "optB86b-vdW": -0.258, "HSE06": -0.337, "methods_agree_on_the_sign": "yes"}}, "r²SCAN+rVV10_structure_with_the_dipole_towards_the_semiconductor": {"cell_A": [[5.4406, -3.1411, 0.0], [5.4406, 3.1411, 0.0], [0.0, 0.0, 24.0]], "fractional_positions": {"Cu": "0.0000 0.0000 0.4283", "In": "0.3333 0.3333 0.3621", "P": "0.6667 0.6667 0.4187; 0.6667 0.6667 0.3247", "Se": "0.6324 0.0152 0.4476; 0.3199 0.9833 0.3002; 0.3523 0.6324 0.4476; 0.6969 0.3199 0.3002; 0.0152 0.3523 0.4476; 0.9833 0.6969 0.3002", "S": "0.3330 0.9998 0.5798; 0.6663 0.0002 0.6997; 0.6673 0.3330 0.5798; 0.0002 0.3335 0.6997; 0.9998 0.6673 0.5798; 0.3335 0.6663 0.6997", "Hf": "0.0000 0.0000 0.6398; 0.3333 0.3333 0.6396; 0.6667 0.6667 0.6399"}}, "notes_on_the_results": {"doubts": ["In rev-vdW-DF2, rev-vdW-DF2 with spin–orbit coupling and optB86b-vdW the gap with the dipole towards the semiconductor is under 0.15 eV, or closed (bands that overlap can show as a negative gap, or as a small positive one). So small a gap is rough, since the k-mesh and the smearing can move it by a few hundredths of an eV or more."]}, "run_times": ["r²SCAN+rVV10 relaxation in VASP, 2 runs (3 atoms): 53 to 110 s each on 8 vCPUs (AMD EPYC).", "r²SCAN+rVV10 relaxation in VASP, 3 runs (10 atoms): 972 to 1,671 s each on 16 vCPUs (AMD EPYC).", "rev-vdW-DF2 relaxation in VASP (3 atoms): 84 s on 8 vCPUs (AMD EPYC).", "rev-vdW-DF2 relaxation in VASP, 17 runs (10 to 19 atoms): 599 to 3,167 s each on 16 vCPUs (AMD EPYC, Intel Xeon).", "r²SCAN+rVV10 relaxation in VASP, 2 runs (19 atoms): 1,583 to 1,732 s each on 32 vCPUs (AMD EPYC).", "r²SCAN+rVV10 single point and bands in VASP, 2 runs (19 atoms): 3,937 to 9,673 s each on 32 vCPUs (AMD EPYC).", "r²SCAN+rVV10 single points in VASP (9 atoms): 672 s on 16 vCPUs (AMD EPYC).", "rev-vdW-DF2 single point and bands in VASP, 3 runs (19 atoms): 917 to 3,476 s each on 32 vCPUs (AMD EPYC).", "single point and bands in VASP, with no result as it ran out of memory, 2 runs: 3,286 to 3,947 s each on 32 vCPUs (AMD EPYC).", "rev-vdW-DF2 single point and bands with spin–orbit coupling in VASP, 2 runs (19 atoms): 8,326 to 21,141 s each on 60 vCPUs (Intel Xeon).", "rev-vdW-DF2 single point and bands with spin–orbit coupling in VASP (19 atoms): 14,538 s on 32 vCPUs (AMD EPYC).", "rev-vdW-DF2 single points in VASP (9 atoms): 366 s on 8 vCPUs (AMD EPYC).", "optB86b-vdW relaxation in VASP (3 atoms): 125 s on 8 vCPUs (AMD EPYC).", "optB86b-vdW relaxation in VASP, 6 runs (10 to 19 atoms): 804 to 2,365 s each on 16 vCPUs (AMD EPYC).", "optB86b-vdW single point and bands in VASP, 3 runs (19 atoms): 859 to 3,117 s each on 32 vCPUs (AMD EPYC, Intel Xeon).", "optB86b-vdW single points in VASP (9 atoms): 329 s on 8 vCPUs (AMD EPYC).", "r²SCAN+rVV10 single points with spin in VASP, 2 runs (19 atoms): 2,336 to 2,890 s each on 32 vCPUs (AMD EPYC).", "r²SCAN+rVV10 single points of the layers, together and alone, in VASP, 2 runs (19 atoms): 1,212 to 1,918 s each on 32 vCPUs (AMD EPYC).", "HSE06-D3(BJ) single point in VASP, 2 runs (19 atoms): 2,486 to 2,568 s each on 32 vCPUs (AMD EPYC, Intel Xeon)."]}